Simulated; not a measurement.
{"series": "Adsorption of AlMe2(OiPr) on layered materials", "what_changes": "the material", "about": "These values are gathered from the members' own records, and the series may have further members that aren't given here. A pair of members is compared in the methods that have both. The methods disagree on it if two put it in opposite orders, each by more than any stated margin, and it's otherwise too close to tell if one is within that margin. Signs are counted likewise. A percentage is null where the mean size is within the margin. Agreement between methods doesn't show that they're right.", "quantities": [{"quantity": "adsorption energy, in eV", "methods_and_checks": ["Plane-wave PAW DFT, with one adsorbate in a periodic slab's cell. A learned potential proposed the poses, r²SCAN+rVV10 relaxed the best, and the other functionals took its lowest structure, which they relaxed again on metals and left as it was elsewhere, so another form may be lower in them. Each value is for the lowest structure found in which the adsorbate stays whole, counted from the clean slab and the free adsorbate, and is negative for binding. A member that reacted in every start, or in effect in its lowest structure, is missing. Reactions weren't searched for and no barrier was calculated, so a member with no remark on a lower product may be only metastable too. Members can also differ in their cell, as each one's coverage shows, and unlike surfaces in their slab's thickness and in how fully they're ended."], "members": [{"member": "a free monolayer of h-BN", "note": "0.7 per nm²; O bonded to the surface's B at 1.64 Å; counted from the monomer, though its vapour can be largely dimers; its class is unchecked against measurements", "r²SCAN+rVV10": -0.67, "rev-vdW-DF2": -0.57, "RPBE-D3": -0.47, "HSE06-D3": -0.69, "ωB97M-V": -0.75}, {"member": "a free monolayer of MoS₂", "note": "0.7 per nm²; Al partly bonded to the surface's S at 2.81 Å; counted from the monomer, though its vapour can be largely dimers; its class is unchecked against measurements", "r²SCAN+rVV10": -0.68, "rev-vdW-DF2": -0.64, "RPBE-D3": -0.72, "HSE06-D3": -0.96, "ωB97M-V": -0.78}, {"member": "a free monolayer of WS₂", "note": "0.7 per nm²; Al partly bonded to the surface's S at 2.88 Å; counted from the monomer, though its vapour can be largely dimers; its class is unchecked against measurements", "r²SCAN+rVV10": -0.67, "rev-vdW-DF2": -0.62, "RPBE-D3": -0.74, "HSE06-D3": -0.99, "ωB97M-V": -0.78}, {"member": "a free monolayer of WSe₂", "note": "0.7 per nm²; Al partly bonded to the surface's Se at 2.98 Å; counted from the monomer, though its vapour can be largely dimers; its class is unchecked against measurements", "r²SCAN+rVV10": -0.67, "rev-vdW-DF2": -0.6, "RPBE-D3": -0.76, "HSE06-D3": -1.02, "ωB97M-V": -0.79}], "agreement": {"margin": 0.05, "all methods": {"on_each_member's_sign": {"agree": 4, "disagree": 0}, "on_each_pair's_order": {"agree": 0, "disagree": 0, "too_close_to_tell": 6}}, "rev-vdW-DF2 against r²SCAN+rVV10": {"on_each_member's_sign": {"agree": 4, "disagree": 0}, "on_each_pair's_order": {"agree": 0, "disagree": 0, "too_close_to_tell": 6}, "mean_difference": 0.065, "mean_absolute_difference_as_percent_of_the_mean_size": 9.7, "mean_absolute_difference_in_changes_between_members_as_percent_of_their_mean_size": null}, "RPBE-D3 against r²SCAN+rVV10": {"on_each_member's_sign": {"agree": 4, "disagree": 0}, "on_each_pair's_order": {"agree": 0, "disagree": 0, "too_close_to_tell": 6}, "mean_difference": 0.0, "mean_absolute_difference_as_percent_of_the_mean_size": 14.9, "mean_absolute_difference_in_changes_between_members_as_percent_of_their_mean_size": null}, "HSE06-D3 against r²SCAN+rVV10": {"on_each_member's_sign": {"agree": 4, "disagree": 0}, "on_each_pair's_order": {"agree": 0, "disagree": 0, "too_close_to_tell": 6}, "mean_difference": -0.242, "mean_absolute_difference_as_percent_of_the_mean_size": 36.1, "mean_absolute_difference_in_changes_between_members_as_percent_of_their_mean_size": null}, "ωB97M-V against r²SCAN+rVV10": {"on_each_member's_sign": {"agree": 4, "disagree": 0}, "on_each_pair's_order": {"agree": 0, "disagree": 0, "too_close_to_tell": 6}, "mean_difference": -0.102, "mean_absolute_difference_as_percent_of_the_mean_size": 15.2, "mean_absolute_difference_in_changes_between_members_as_percent_of_their_mean_size": null}}}]}